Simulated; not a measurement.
{"property": "wetting of a surface by a metal: the energies of its first pseudomorphic layers", "metal": "Zn", "substrate": "Ag(110)", "series": ["Whole layers on Ag(110), by the metal", "Whole layers of Zn, by the substrate"], "slab": "The slab was cut from the bulk crystal, and its lowest 3 atoms are held. Its cell has 11 atoms.", "method": "Plane-wave PAW DFT, with a dipole correction, a 17×12 k-mesh shifted off Γ and 0.15 eV of Gaussian smearing, from which the energies are extrapolated to none. r²SCAN+rVV10 (cutoff 450 eV) chose the structures. PBEsol (420 eV), rev-vdW-DF2 (420 eV) and RPBE (420 eV) relaxed those again wherever they give a value, with no wider search. Each of these has its own lattice constant. In the DFT code each final energy had a search for lower electronic states with collinear spins, which doesn't try every magnetic order. There is no spin–orbit, zero-point or thermal term, and no vibrations were calculated. The free atom is in each method's lowest state, which needn't be the real atom's.", "search": "Each layer has one atom in the face's smallest cell. It was relaxed from each deep hollow of the best stack so far. The stacks of two and three were also built whole on the clean slab, with each layer in either of its two deepest places, and relaxed. Each method then relaxed the best again from a shifted start with no symmetry, while the other places may be saddles. The buried layer began as the first, with its atom and the substrate's top one swapped. The face's smallest cell allows nothing with a longer period, such as a slightly denser or looser layer, a dislocation, a ripple, or an alloy or antiferromagnetic order within a layer, any of which could lie lower. The clean face is unreconstructed too, which favours wetting where the real one reconstructs.", "definitions": "A layer's energy is the best stack's with it less the best without it, for each atom, over the unstrained bulk metal. If the first is negative, a whole layer is lower than large islands on this bare surface, so the metal wets it in equilibrium. If it's positive, this pseudomorphic layer alone doesn't wet.", "known_errors": "This method missed our own mark against measurements. In r²SCAN+rVV10 the first layer's sign gave the observed growth in 29 of 35 pairs, and wrongly said 'wets' in 1 and 'does not wet' in 5, while guessing that metals alone are wetted gets 29. Most of the latter misses are cobalt's. Real growth needn't be in equilibrium, and no nitride or carbide was among those pairs. On twelve of their own faces, metals' layers, which should be zero, were within 0.04 eV of it (about 1% of their cohesive energies). The smallest cell can hold a layer that isn't stable. ", "doubts": ["Some of these results are doubtful; see the notes after them."], "layers'_energies_over_the_bulk_metal_eV": {"layer 1": {"r²SCAN+rVV10": -0.14, "PBEsol": -0.2, "rev-vdW-DF2": -0.2, "RPBE": -0.09}, "layer 2": {"r²SCAN+rVV10": 0.07, "PBEsol": 0.11, "rev-vdW-DF2": 0.1, "RPBE": 0.09}, "layer 3": {"r²SCAN+rVV10": -0.2, "PBEsol": -0.22, "rev-vdW-DF2": -0.18, "RPBE": -0.16}}, "agreement_on_the_sign": {"layer 1": "all 4 methods agree", "layer 2": "all 4 methods agree", "layer 3": "all 4 methods agree"}, "first_layer's_change_of_the_surface_energy_J_per_m2": {"r²SCAN+rVV10": -0.19, "PBEsol": -0.27, "rev-vdW-DF2": -0.27, "RPBE": -0.12}, "first_layer's_binding_against_free_atoms_eV": {"r²SCAN+rVV10": 1.83, "PBEsol": 1.78, "rev-vdW-DF2": 1.31, "RPBE": 0.83}, "first_layer_buried_under_the_substrate's_top_layer_over_lying_on_it_eV": {"r²SCAN+rVV10": 0.12, "PBEsol": 0.11, "rev-vdW-DF2": 0.12, "RPBE": 0.05}, "free_atom's_unpaired_electrons": {"r²SCAN+rVV10": 0.0, "PBEsol": 0.0, "rev-vdW-DF2": 0.0, "RPBE": 0.0}, "bulk_metal_cohesive_energy_eV": {"r²SCAN+rVV10": 1.69, "PBEsol": 1.58, "rev-vdW-DF2": 1.1, "RPBE": 0.74}, "in_r²SCAN+rVV10": {"surface_cell_ang": [[2.883, 0.0], [0.0, 4.077]], "bulk_metal": "hcp, with a = 2.594 Å and c = 4.880 Å", "principal_strains_of_the_layers_percent": {"against fcc (110) at the same volume per atom": [6.0, 6.0]}, "clean_slab": {"work_function_eV": 4.12}, "with 1 layer": {"neighbours_beneath_from_the_first_layer_up": ["1 Ag at 2.63 Å and 4 Ag at 2.68 Å, and straight above Ag at a depth of 2.63 Å"], "bader_charges_from_the_first_layer_up_e": [0.21], "Hirshfeld_moments_from_the_first_layer_up_muB": [0.0], "work_function_eV": 4.22, "atoms_ang": ["Ag 0.000 0.000 2.000", "Ag 1.441 2.038 3.441", "Ag 0.000 0.000 4.883", "Ag 1.441 2.038 6.328", "Ag 0.000 0.000 7.781", "Ag 1.441 2.038 9.215", "Ag 0.000 0.000 10.677", "Ag 1.441 2.038 12.098", "Ag 0.000 0.000 13.579", "Ag 1.441 2.038 14.947", "Ag 0.000 0.000 16.594", "Zn 1.441 2.038 17.580"]}, "with 2 layers": {"neighbours_beneath_from_the_first_layer_up": ["2 Ag at 2.80 Å", "4 Zn at 2.53 Å and 2 Ag at 2.73 Å"], "best_stack_grown_layer_by_layer_over_this_one_eV": 0.11, "bader_charges_from_the_first_layer_up_e": [0.05, 0.08], "Hirshfeld_moments_from_the_first_layer_up_muB": [0.0, 0.0], "work_function_eV": 4.34, "atoms_ang": ["Ag 0.000 0.000 2.000", "Ag 1.441 2.038 3.441", "Ag 0.000 0.000 4.883", "Ag 1.441 2.038 6.326", "Ag 0.000 0.000 7.775", "Ag 1.441 2.038 9.218", "Ag 0.000 0.000 10.664", "Ag 1.441 2.038 12.112", "Ag 0.000 0.000 13.539", "Ag 1.441 2.038 15.021", "Ag 0.000 0.000 16.368", "Zn 0.000 2.038 18.291", "Zn 1.441 4.077 18.687"]}, "with 3 layers": {"neighbours_beneath_from_the_first_layer_up": ["1 Ag at 2.60 Å and 4 Ag at 2.68 Å, and straight above Ag at a depth of 2.60 Å", "2 Zn at 2.68 Å and 2 Ag at 3.08 Å", "4 Zn at 2.54 Å and 2 Zn at 2.64 Å"], "bader_charges_from_the_first_layer_up_e": [0.15, 0.0, 0.03], "Hirshfeld_moments_from_the_first_layer_up_muB": [0.0, 0.0, 0.0], "work_function_eV": 4.24, "atoms_ang": ["Ag 0.000 0.000 2.000", "Ag 1.441 2.038 3.441", "Ag 0.000 0.000 4.883", "Ag 1.442 2.038 6.328", "Ag 0.001 0.000 7.774", "Ag 1.443 2.038 9.211", "Ag 0.002 0.000 10.663", "Ag 1.444 2.038 12.095", "Ag 0.003 0.000 13.564", "Ag 1.445 2.038 14.949", "Ag 0.004 0.000 16.571", "Zn 1.446 2.038 17.554", "Zn 1.446 4.077 19.293", "Zn 2.888 6.116 19.764"]}, "with the buried layer": {"top_atoms_ang": ["Ag 0.000 0.000 13.586", "Ag 1.441 2.038 14.950", "Zn 0.000 0.000 16.467", "Ag 1.441 2.038 17.656"]}}, "notes_on_the_results": {"doubts": ["In r²SCAN+rVV10's stack of 2, the two layers differ in height by only 0.40 Å, and so are really one denser, buckled layer. The misfit strain of the open face doesn't describe it, and an energy that uses this stack includes that change of structure.", "In r²SCAN+rVV10's stack of 3, the upper two layers differ in height by only 0.47 Å, and so are really one denser, buckled layer. The misfit strain of the open face doesn't describe it, and an energy that uses this stack includes that change of structure."]}, "run_times": ["r²SCAN+rVV10 relaxation of a bulk metal in the DFT code, 2 runs (1 to 2 atoms): 8 to 10 s each on 8 vCPUs (AMD EPYC).", "r²SCAN+rVV10 relaxation of a clean slab (11 atoms): 136 s on 16 vCPUs (AMD EPYC).", "r²SCAN+rVV10 relaxation of whole layers, with the search for lower states, in the DFT code, 18 runs (12 to 14 atoms): 180 to 1,488 s each on 8 vCPUs (AMD EPYC, Intel Xeon).", "r²SCAN+rVV10 relaxation of whole layers from a shifted start, with no symmetry, in the DFT code, 5 runs (12 to 14 atoms): 112 to 298 s each on 8 vCPUs (AMD EPYC, Intel Xeon).", "PBEsol relaxation of a bulk metal in the DFT code, 2 runs (1 to 2 atoms): 8 s each on 8 vCPUs (AMD EPYC).", "PBEsol relaxation of a clean slab (11 atoms): 12 s on 16 vCPUs (AMD EPYC).", "PBEsol relaxation of whole layers, with the search for lower states, in the DFT code, 5 runs (12 to 14 atoms): 94 to 192 s each on 8 vCPUs (AMD EPYC, Intel Xeon).", "PBEsol relaxation of whole layers from a shifted start, with no symmetry, in the DFT code, 5 runs (12 to 14 atoms): 61 to 186 s each on 8 vCPUs (AMD EPYC).", "rev-vdW-DF2 relaxation of a bulk metal in the DFT code, 2 runs (1 to 2 atoms): 6 to 12 s each on 8 vCPUs (AMD EPYC).", "rev-vdW-DF2 relaxation of a clean slab (11 atoms): 14 s on 16 vCPUs (AMD EPYC).", "rev-vdW-DF2 relaxation of whole layers, with the search for lower states, in the DFT code, 5 runs (12 to 14 atoms): 113 to 140 s each on 8 vCPUs (AMD EPYC).", "rev-vdW-DF2 relaxation of whole layers from a shifted start, with no symmetry, in the DFT code, 5 runs (12 to 14 atoms): 68 to 190 s each on 8 vCPUs (AMD EPYC).", "RPBE relaxation of a bulk metal in the DFT code, 2 runs (1 to 2 atoms): 8 s each on 8 vCPUs (AMD EPYC).", "RPBE relaxation of a clean slab (11 atoms): 14 s on 16 vCPUs (AMD EPYC).", "RPBE relaxation of whole layers, with the search for lower states, in the DFT code, 5 runs (12 to 14 atoms): 93 to 123 s each on 8 vCPUs (AMD EPYC).", "RPBE relaxation of whole layers from a shifted start, with no symmetry, in the DFT code, 5 runs (12 to 14 atoms): 70 to 136 s each on 8 vCPUs (AMD EPYC).", "r²SCAN+rVV10 single point of a clean slab, with the search for lower states, in the DFT code (11 atoms): 84 s on 16 vCPUs (AMD EPYC).", "r²SCAN+rVV10 states of a free atom in the DFT code (1 atoms): 23 s on 8 vCPUs (AMD EPYC).", "PBEsol single point of a clean slab, with the search for lower states, in the DFT code (11 atoms): 49 s on 16 vCPUs (AMD EPYC).", "PBEsol states of a free atom in the DFT code (1 atoms): 11 s on 8 vCPUs (AMD EPYC).", "rev-vdW-DF2 single point of a clean slab, with the search for lower states, in the DFT code (11 atoms): 51 s on 16 vCPUs (AMD EPYC).", "rev-vdW-DF2 states of a free atom in the DFT code (1 atoms): 14 s on 8 vCPUs (AMD EPYC).", "RPBE single point of a clean slab, with the search for lower states, in the DFT code (11 atoms): 44 s on 16 vCPUs (AMD EPYC).", "RPBE states of a free atom in the DFT code (1 atoms): 7 s on 8 vCPUs (AMD EPYC)."]}